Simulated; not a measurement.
{"formula": "Ba3In2TeO9", "space_group": "Immm", "property": "elastic stiffness", "method": {"name": "r²SCAN, from the stresses under strains of about 1% with the atoms relaxed, at 0 K", "program": "dft", "known_error": "In our tests of r²SCAN on semiconductors and insulators without moments, the bulk modulus was typically 6% from the measured one (167 crystals), and the shear modulus 4%, mostly too high (57)."}, "notes": ["The constants are the independent ones, in Voigt's notation, with x along a and y in the plane of a and b.", "The first three moduli are a polycrystal's, as Hill's means of Reuss's and Voigt's bounds, and they give the sound speeds and the Debye temperature. The hydrostatic bulk modulus is a single crystal's, in the limit of zero pressure. The minimum conductivity is Cahill's estimate of what vibrations alone would carry in the same solid fully disordered, at high temperature, and isn't the crystal's.", "An elastically stable crystal can still have unstable vibrations.", "The values leave out spin–orbit coupling.", "The remaining notes are on the crystal's structure and ground state.", "The gap of an oxide of Zn, Cd, In or tetravalent Sn in r²SCAN is often half the real one."], "structure": {"cell": {"a": 5.899, "b": 8.343, "c": 17.714}, "sites": [["Ba", "4g", 0, 0.2367, 0], ["Ba", "8l", 0, 0.2575, 0.3388], ["In", "2b", 0, 0.5, 0.5], ["In", "2c", 0.5, 0.5, 0], ["In", "4i", 0, 0, 0.1688], ["Te", "4j", 0.5, 0, 0.3321], ["O", "4h", 0, 0.2411, 0.5], ["O", "8l", 0, 0.2684, 0.1704], ["O", "8m", 0.2494, 0, 0.0868], ["O", "8m", 0.2647, 0, 0.2551], ["O", "8m", 0.2694, 0, 0.4091]], "relaxed_in": "r²SCAN", "starting_structure": "a guess, made by putting other elements into another crystal's structure, and relaxing or resizing it with learned potentials"}, "values": {"bulk_modulus_GPa": 134, "shear_modulus_GPa": 75.5, "young_modulus_GPa": 191, "poisson_ratio": 0.26, "elastically_stable": true, "elastic_constants_GPa": {"C11": 239, "C12": 84.8, "C13": 80.2, "C22": 229, "C23": 83.9, "C33": 239, "C44": 78.1, "C55": 72.1, "C66": 75.1}, "density_g_per_cm3": 6.96, "hydrostatic_bulk_modulus_GPa": 134, "bulk_modulus_bounds_GPa": [134, 134], "shear_modulus_bounds_GPa": [75.5, 75.6], "universal_anisotropy_index": 0.01, "bulk_over_shear_modulus": 1.77, "young_moduli_along_x_y_z_GPa": [196, 184, 197], "linear_compressibilities_along_x_y_z_per_TPa": [2.45, 2.56, 2.46], "longitudinal_sound_speed_km_per_s": 5.81, "transverse_sound_speed_km_per_s": 3.29, "mean_sound_speed_km_per_s": 3.66, "debye_temperature_K": 447, "minimum_lattice_thermal_conductivity_W_per_m_K": 1.2}, "ground_state": {"method": "r²SCAN", "program": "dft", "energy_above_hull_meV_per_atom": 0, "magnetic_order": "none"}, "run_times": {"this_property": ["r²SCAN relaxation in a fixed cell for the elastic constants, 7 runs (30 atoms, 48 k-points): from 27 s (2 steps) to 53 s (6 steps) on 16 vCPUs (Intel Xeon), summing to 4.5 min."]}}